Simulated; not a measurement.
{"series": "Adsorption of aldehydes and ketones on hydroxylated monoclinic ZrO₂(-111), with 4.5 bridging OH per nm²", "what_changes": "the groups on the carbonyl", "about": "These values are gathered from the members' own records, and the series may have further members that aren't given here. A pair of members is compared in the methods that have both. The methods disagree on it if two put it in opposite orders, each by more than any stated margin, and it's otherwise too close to tell if one is within that margin. Signs are counted likewise. A percentage is null where the mean size is within the margin. Agreement between methods doesn't show that they're right.", "quantities": [{"quantity": "adsorption energy, in eV", "methods_and_checks": ["Plane-wave PAW DFT, with one adsorbate in a periodic slab's cell. A learned potential proposed the poses, r²SCAN+rVV10 relaxed the best, and the other functionals took its lowest structure, which they relaxed again on metals and left as it was elsewhere, so another form may be lower in them. Each value is for the lowest structure found in which the adsorbate stays whole, counted from the clean slab and the free adsorbate, and is negative for binding. A member that reacted in every start, or in effect in its lowest structure, is missing. Reactions weren't searched for and no barrier was calculated, so a member with no remark on a lower product may be only metastable too. Members can also differ in their cell, as each one's coverage shows, and unlike surfaces in their slab's thickness and in how fully they're ended."], "members": [{"member": "HCHO", "note": "0.8 per nm²; O bonded to the surface's Zr at 2.08 Å, with 1 Zr–O bond of the slab opened; its class is unchecked against measurements", "r²SCAN+rVV10": -1.54, "rev-vdW-DF2": -1.35, "RPBE-D3": -1.14, "HSE06-D3": -1.59, "ωB97M-V": -1.46}, {"member": "MeCHO", "note": "0.8 per nm²; O bonded to the surface's Zr at 2.06 Å, with 1 Zr–O bond of the slab opened; its class is unchecked against measurements", "r²SCAN+rVV10": -1.35, "rev-vdW-DF2": -1.16, "RPBE-D3": -0.95, "HSE06-D3": -1.41, "ωB97M-V": -1.32}, {"member": "acetone", "note": "0.8 per nm²; O bonded to the surface's Zr at 2.03 Å, with 2 Zr–O bonds of the slab opened; its class is unchecked against measurements", "r²SCAN+rVV10": -1.35, "rev-vdW-DF2": -1.15, "RPBE-D3": -0.96, "HSE06-D3": -1.38, "ωB97M-V": -1.35}, {"member": "butanal", "note": "0.8 per nm²; O bonded to the surface's Zr at 2.05 Å, with 1 Zr–O bond of the slab opened; its class is unchecked against measurements", "r²SCAN+rVV10": -1.4, "rev-vdW-DF2": -1.2, "RPBE-D3": -1.0, "HSE06-D3": -1.5, "ωB97M-V": -1.4}, {"member": "benzaldehyde", "note": "0.8 per nm²; O bonded to the surface's Zr at 2.08 Å, with 1 Zr–O bond of the slab opened; its class is unchecked against measurements", "r²SCAN+rVV10": -1.42, "rev-vdW-DF2": -1.15, "RPBE-D3": -1.01, "HSE06-D3": -1.64, "ωB97M-V": -1.52}], "agreement": {"margin": 0.05, "all methods": {"on_each_member's_sign": {"agree": 5, "disagree": 0}, "on_each_pair's_order": {"agree": 3, "disagree": 1, "too_close_to_tell": 6}}, "rev-vdW-DF2 against r²SCAN+rVV10": {"on_each_member's_sign": {"agree": 5, "disagree": 0}, "on_each_pair's_order": {"agree": 4, "disagree": 0, "too_close_to_tell": 6}, "mean_difference": 0.21, "mean_absolute_difference_as_percent_of_the_mean_size": 14.9, "mean_absolute_difference_in_changes_between_members_as_percent_of_their_mean_size": 37.8}, "RPBE-D3 against r²SCAN+rVV10": {"on_each_member's_sign": {"agree": 5, "disagree": 0}, "on_each_pair's_order": {"agree": 5, "disagree": 0, "too_close_to_tell": 5}, "mean_difference": 0.4, "mean_absolute_difference_as_percent_of_the_mean_size": 28.3, "mean_absolute_difference_in_changes_between_members_as_percent_of_their_mean_size": 8.9}, "HSE06-D3 against r²SCAN+rVV10": {"on_each_member's_sign": {"agree": 5, "disagree": 0}, "on_each_pair's_order": {"agree": 5, "disagree": 0, "too_close_to_tell": 5}, "mean_difference": -0.092, "mean_absolute_difference_as_percent_of_the_mean_size": 6.5, "mean_absolute_difference_in_changes_between_members_as_percent_of_their_mean_size": 95.6}, "ωB97M-V against r²SCAN+rVV10": {"on_each_member's_sign": {"agree": 5, "disagree": 0}, "on_each_pair's_order": {"agree": 5, "disagree": 1, "too_close_to_tell": 4}, "mean_difference": 0.002, "mean_absolute_difference_as_percent_of_the_mean_size": 3.0, "mean_absolute_difference_in_changes_between_members_as_percent_of_their_mean_size": 86.7}}}]}